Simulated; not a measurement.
{"step": "SiH2F2* → SiH2F* + F*", "face": "Mo(110)", "method": "r²SCAN+rVV10 single points in two plane-wave PAW programs, our DFT code and VASP 6.6.1 (at 600 eV, mostly on its GW or hard potentials, with real-space projectors and from a rough start in RPBE), on a saddle and the minima on its two sides, as rev-vdW-DF2 made them from a learned potential's path. They share the slab of 64 atoms, the k-mesh and the smearing. Both values are without spin, so that they can be compared. rev-vdW-DF2 found no moment at the saddle, though r²SCAN may have a lower, magnetic state. The minima needn't be the lowest states of the reactants and products, and a star marks what is adsorbed. This tests the programs, and says nothing of the functional's own error.", "bonded": {"before": "F to 1 Mo; Si to 4 Mo; H to 1 Mo (×2)", "top": "F to 1 Mo; Si to 4 Mo; H to 1 Mo (×2)", "after": "F to 3 Mo; Si to 3 Mo; H to 1 Mo (×2)"}, "top_above_the_minimum_before_it_eV": {"our DFT code": 0.553, "VASP": 0.544, "difference": "0.009 eV, 1.6% of their mean size"}, "top_above_the_minimum_after_it_eV": {"our DFT code": 0.534, "VASP": 0.538, "difference": "0.004 eV, 0.7% of their mean size"}, "run_times": ["r²SCAN+rVV10 single point on a slab in our DFT code, with a search for lower electronic states, 3 runs (69 atoms): 110 to 127 s each on 16 vCPUs (AMD EPYC)."]}